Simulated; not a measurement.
{"formula": "RaGaH5", "space_group": "P2_1", "property": "effective masses", "method": {"name": "r²SCAN without spin–orbit coupling or phonons, as the bare bands' conductivity masses, averaged over each edge's carriers at 300 K", "program": "The DFT code and BoltzTraP2 26.3.1", "known_error": "In our tests against HSE06 with spin–orbit coupling, r²SCAN's mean masses were 8% off for the electrons of 12 semiconductors and 13% off for the holes of nine, which were mostly too light."}, "notes": ["A carrier's mass is the harmonic mean over directions.", "The distance to the next band is the least at one k-point, among the states within 0.1 eV of the edge.", "Coordinates of k are in the reciprocal axes of the conventional cell.", "The remaining notes are on the crystal's structure and ground state.", "Nearly all the compounds of Ra from which the hull is built are copies of like elements' compounds, so a missing competing phase is likelier than usual.", "The gap in r²SCAN is typically 20 to 30% too narrow, by our tests."], "caution": "Some of these results are doubtful; see the notes after them.", "values": {"electron_mass_mₑ": 0.68, "electron_masses_by_direction_mₑ": {"along c": 0.36, "along b": 0.98, "normal to the bc plane": 1.7}, "electron_density_of_states_mass_mₑ": 2.4, "effective_density_of_conduction_states_at_300_K_per_cm3": 9.6e+19, "conduction_bottom_at": "near k = (0.08, 0.13, 0)", "distance_to_the_next_conduction_band_eV": 0.0, "hole_mass_mₑ": 1.8, "hole_masses_by_direction_mₑ": {"along b": 1.1, "at 16° from the normal to the bc plane": 1.5, "at 16° from c": 7.3}, "hole_density_of_states_mass_mₑ": 2.0, "effective_density_of_valence_states_at_300_K_per_cm3": 6.9e+19, "valence_top_at": "zone-boundary point k = (0.5, 0, 0)", "distance_to_the_next_valence_band_eV": 0.4}, "structure": {"cell": {"a": 5.051, "b": 4.766, "c": 8.683, "beta": 91.02}, "sites": [["Ra", "2a", 0.2298, 0, 0.3371], ["Ga", "2a", 0.2839, 0.0758, 0.8539], ["H", "2a", 0.0844, 0.9733, 0.7195], ["H", "2a", 0.2032, 0.9596, 0.0142], ["H", "2a", 0.2656, 0.4971, 0.5107], ["H", "2a", 0.2765, 0.4086, 0.8409], ["H", "2a", 0.4264, 0.4838, 0.1928]], "relaxed_in": "r²SCAN", "starting_structure": "a guess, made by putting other elements into another crystal's structure, with its cell estimated from like compounds, by learned potentials and a fit to DFT's volumes"}, "ground_state": {"method": "r²SCAN", "program": "dft", "energy_above_hull_meV_per_atom": 0, "magnetic_order": "none"}, "notes_on_the_results": {"notes": ["HSE06 puts the conduction bottom near k = (0.5, 0.44, 0), so the electrons' masses may differ from these."]}, "run_times": {"this_property": ["r²SCAN single point with band energies, 5 runs (14 atoms, 48 k-points): from 12 s (bands at 266 k-points) to 33 s (bands at 291 k-points) on 16 vCPUs, summing to 90 s.", "r²SCAN single point with band energies (14 atoms, 48 k-points, bands at 1 k-point): 6 s on 4 vCPUs (AMD EPYC).", "BoltzTraP2, band interpolation and Boltzmann transport (14 atoms, 5 bands, 595 irreducible k-points): 5 s on 4 vCPUs (Intel Xeon).", "Together these used 25 vCPU-minutes."]}}